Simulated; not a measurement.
{"material": "P-42₁m BaTe₃(001) on P-3m1 La₂O₂Se(01-11)", "family": "junctions of semiconductors and insulators", "design": {"substrate": "La2O2Se", "film": "BaTe3", "fit": 1}, "method": "One abrupt interface between two stoichiometric slabs in vacuum, at 0 K, with the film strained to the substrate. Indices are on the axes of each space group's standard setting. Each crystal was relaxed beforehand in r²SCAN+rVV10 in VASP. The learned potential PET-MAD ranked its faces and endings, and with D3 chose the arrangement, and but for magnetic metals and some other magnets set the film's thinning and inner displacements and each slab's far face, which DFT holds as they are. r²SCAN+rVV10 in our DFT code (PAW, 480 eV, dipole correction) relaxed up to 6 Å on each side of the interface, and the same atoms of each slab alone, for up to three pairs of endings. The values are those of the pair with the highest work of separation less the cost of its two cuts, which is the potential's less what the bare slabs gain in DFT. Band edges are those of the unstrained bulk crystals in HSE06, plus any spin–orbit shift from r²SCAN in VASP, lined up by the atoms' potentials in each slab's middle, and followed to the interface along any field there.", "check_against_measurements": {"summary": "The valence offsets were compared with published measurements on 103 pairs, whatever face was measured, and the conduction offsets on 40, many of them derived from measured gaps. They were 0.91 and 0.93 eV off (root mean square). Half of the valence offsets were within 0.38 eV, but 19 missed by over 1 eV, and the worst by 3.9 eV. Sorted afterwards, those with a face that is said to be made neutral by a partly filled plane, or with a warning of a field, did no better than predicting no change, and those with a gap of over 6 eV were about 1.2 eV off. The work and the dipole are unchecked. About a fifth of the library was added after this comparison: most of its magnets, ordered alloys and semimetals, every crystal of over 24 atoms, and those with Pr, Nd or a noble gas.", "properties": {"valence offset": {"bar": "missed, with a mean error in a change of 0.92 eV, against a bar of 0.35 and 1.76 for predicting no change", "least_change_taken_as_resolved": "0.95 eV"}, "conduction offset": {"bar": "missed, with a mean error in a change of 0.70 eV, against a bar of 0.35 and 1.42 for predicting no change", "least_change_taken_as_resolved": "0.95 eV"}}}, "warnings": ["Nothing tests how far the two crystals would react in time, or whether this interface could be grown. Other faces, endings or oxygen contents can give very different values."], "caution": "Some of these results are doubtful; see the notes after them.", "substrate": {"formula": "La2O2Se", "space_group": "P-3m1", "lattice_lengths_A": [4.074, 4.074, 7.153], "face": "(01-11)", "cells_in_the_ending": 1, "outer_planes_before_relaxing": "O, La₂Se at 0.9 Å, O at 1.8 Å", "on_the_relaxed_bare_face": "each element's outermost atom lies at a depth of 0.0 Å for O, 0.5 Å for Se and 0.5 Å for La", "hse06_gap_eV": 3.26, "r2scan_rvv10_gap_without_spin_orbit_coupling_eV": 2.71, "spin_orbit_coupling_included": true, "bare_ionisation_energy_eV": 5.08, "bare_electron_affinity_eV": 1.82}, "film": {"formula": "BaTe3", "space_group": "P-42_1m", "lattice_lengths_A": [7.971, 7.971, 4.426], "face": "(001)", "cells_in_the_ending": 1, "outer_planes_before_relaxing": "Te₂, Te at 1.7 Å, Ba₂ at 2.2 Å, Te at 2.7 Å (the cut goes through a plane of Te₄, and leaves it partly filled, with Te₂)", "on_the_relaxed_bare_face": "each element's outermost atom lies at a depth of 0.0 Å for Te and 2.0 Å for Ba", "note": "The lattice lengths are the unstrained crystal's, and the bare levels the strained film's.", "hse06_gap_eV": 1.38, "r2scan_rvv10_gap_without_spin_orbit_coupling_eV": 1.07, "spin_orbit_coupling_included": true, "bare_ionisation_energy_eV": 6.1, "bare_electron_affinity_eV": 4.72}, "fit": "2 cells of BaTe₃(001) on 4 of La₂O₂Se(01-11), with [010] along [2-1-10], in 130.0 Å² and 200 atoms; the film is strained by +2.2% and +0.1% in the plane and −0.5% along its normal", "values": {"valence_offset_eV": -0.38, "conduction_offset_eV": -2.25, "work_of_separation_J_per_m2": 0.32, "shortest_distance_across_A": 2.54, "interface_dipole_eV": 0.65, "alignment": "staggered (type II), with the lower conduction edge in BaTe₃ and the higher valence edge in La₂O₂Se"}, "standard_errors": {}, "definitions": {"valence_offset_eV": "The film's valence edge less the substrate's.", "conduction_offset_eV": "The film's conduction edge less the substrate's.", "work_of_separation_J_per_m2": "The energy to part the interface into two relaxed slabs, with the film still strained.", "shortest_distance_across_A": "The shortest distance between an atom of the substrate and one of the film.", "interface_dipole_eV": "How far joining raises the film's levels against the substrate's, from where a common vacuum level puts them."}, "search": ["the learned potential PET-MAD, with D3's dispersion, relaxed 32 placings, and has a work of separation of 0.43 J/m² for this one", "La₂O₂Se ends, before relaxing and in one cell of its face, in O, La₂Se at 0.9 Å, O at 1.8 Å", "BaTe₃ ends, before relaxing and in one cell of its face, in Te₂, Te at 1.7 Å, Ba₂ at 2.2 Å, Te at 2.7 Å (the cut goes through a plane of Te₄, and leaves it partly filled, with Te₂)"], "other_endings": [], "bonding": "shortest distance across 2.54 Å (Te–O, the film's atom first); contacts within 1.17 times their covalent radii and 0.7 Å of both atoms' shortest: Te–Se 0.8 per nm² at 3.01 Å, Te–La 2.3 per nm² at 3.37–3.55 Å", "structure": {"cell_A": [[-8.148, 0.0, 0.0], [0.0, -15.951, 0.0], [0.0, 0.0, 56.0]], "symbols": "O La Se La O O La Se La O O La Se La O O La Se La O O La Se La O O La Se La O O La Se La O O La Se La O O La Se La O O La Se La O O La Se La O O La Se La O O La Se La O O La Se La O O La Se La O O La Se La O O La Se La O O La Se La O O La Se La O O La Se La O O La Se La O O La Se La O O La Se La O O La Se La O Te Te Te Ba Ba Te Te Te Te Te Te Ba Ba Te Te Te Te Te Te Ba Ba Te Te Te Te Te Te Ba Ba Te Te Te Te Te Te Ba Ba Te Te Te Te Te Te Ba Ba Te Te Te Te Te Te Ba Ba Te Te Te Te Te Te Ba Ba Te Te Te Te Te Te Ba Ba Te Te Te Te Te Te Ba Ba Te Te Te", "substrate_atoms": 120, "positions_from_the_learned_potential_A": [[-2.04, -4.68, 7.45], [-4.08, -5.74, 7.97], [-4.08, -0.22, 7.93], [-2.04, -2.57, 8.36], [-4.07, -3.59, 9.13], [-4.08, -6.26, 10.32], [-2.04, -7.34, 11.07], [-2.04, -1.72, 11.26], [-4.07, -4.11, 11.43], [-2.04, -5.19, 12.15], [-2.04, -7.81, 13.48], [-2.04, -0.92, 14.26], [-4.07, -3.29, 14.4], [-2.04, -5.66, 14.54], [-4.07, -6.75, 15.32], [-2.04, -1.4, 16.64], [-4.07, -2.49, 17.42], [-2.04, -4.85, 17.56], [-4.07, -7.22, 17.71], [-4.07, -0.33, 18.48], [-4.06, -2.93, 19.79], [-2.05, -4.02, 20.57], [-4.09, -6.39, 20.72], [-4.07, -0.78, 20.88], [-2.06, -1.86, 21.64], [-2.09, -4.52, 22.88], [-4.1, -5.5, 23.75], [-6.13, -7.88, 24.1], [-2.06, -2.31, 23.99], [-4.08, -3.35, 24.56], [-0.0, -12.65, 7.45], [-2.04, -13.71, 7.97], [-2.04, -8.2, 7.93], [-0.0, -10.55, 8.36], [-2.04, -11.57, 9.13], [-2.04, -14.23, 10.32], [-0.0, -15.32, 11.07], [-0.0, -9.7, 11.26], [-2.04, -12.09, 11.43], [-8.15, -13.16, 12.15], [-0.0, -15.79, 13.48], [-8.15, -8.9, 14.26], [-2.04, -11.27, 14.4], [-0.0, -13.64, 14.54], [-2.04, -14.72, 15.32], [-0.0, -9.38, 16.64], [-2.04, -10.46, 17.42], [-8.15, -12.83, 17.56], [-2.04, -15.2, 17.71], [-2.04, -8.31, 18.48], [-2.03, -10.91, 19.77], [-0.01, -11.99, 20.53], [-2.03, -14.38, 20.71], [-2.04, -8.75, 20.86], [-0.0, -9.82, 21.59], [-0.01, -12.49, 22.82], [-2.0, -13.5, 23.73], [-4.09, -15.83, 24.08], [-0.02, -10.31, 23.94], [-2.04, -11.34, 24.49], [-6.11, -4.68, 7.45], [-0.01, -5.74, 7.97], [-0.0, -0.22, 7.93], [-6.11, -2.57, 8.36], [-0.0, -3.59, 9.13], [-0.0, -6.26, 10.32], [-6.11, -7.34, 11.07], [-6.11, -1.72, 11.26], [-0.0, -4.11, 11.43], [-6.11, -5.19, 12.15], [-6.11, -7.81, 13.48], [-6.11, -0.92, 14.26], [-8.15, -3.29, 14.4], [-6.11, -5.66, 14.54], [-8.15, -6.75, 15.32], [-6.11, -1.4, 16.64], [-8.15, -2.49, 17.42], [-6.11, -4.85, 17.56], [-0.0, -7.22, 17.71], [-8.15, -0.33, 18.48], [-0.01, -2.94, 19.8], [-6.11, -4.01, 20.55], [-8.14, -6.38, 20.71], [-0.0, -0.78, 20.88], [-6.09, -1.85, 21.6], [-6.09, -4.49, 22.86], [-8.15, -5.48, 23.7], [-2.09, -7.92, 23.79], [-6.14, -2.31, 23.98], [-0.06, -3.29, 24.38], [-4.08, -12.65, 7.45], [-6.12, -13.71, 7.97], [-6.11, -8.2, 7.93], [-4.08, -10.55, 8.36], [-6.11, -11.57, 9.13], [-6.11, -14.23, 10.32], [-4.08, -15.32, 11.07], [-4.08, -9.7, 11.26], [-6.11, -12.09, 11.43], [-4.07, -13.16, 12.15], [-4.07, -15.79, 13.48], [-4.07, -8.9, 14.26], [-6.11, -11.27, 14.4], [-4.07, -13.64, 14.54], [-6.11, -14.72, 15.32], [-4.07, -9.38, 16.64], [-6.11, -10.46, 17.42], [-4.07, -12.83, 17.56], [-6.11, -15.2, 17.71], [-6.11, -8.31, 18.48], [-6.11, -10.91, 19.78], [-4.07, -12.0, 20.54], [-6.1, -14.36, 20.68], [-6.11, -8.76, 20.9], [-4.07, -9.84, 21.6], [-4.02, -12.52, 22.83], [-6.1, -13.48, 23.6], [-8.08, -15.87, 23.85], [-4.04, -10.29, 23.95], [-6.06, -11.26, 24.24], [-5.58, -0.08, 48.55], [-2.33, -3.2, 48.55], [-3.97, -1.64, 46.91], [-3.96, -5.62, 46.5], [-8.04, -1.63, 46.48], [-8.03, -5.62, 45.71], [-6.33, -3.95, 44.23], [-1.58, -15.27, 44.25], [-5.63, -15.94, 44.2], [-2.28, -3.27, 44.19], [-3.96, -1.64, 42.62], [-3.95, -5.63, 42.05], [-8.03, -1.63, 42.04], [-8.03, -5.62, 41.47], [-6.36, -4.03, 39.86], [-1.55, -15.2, 39.86], [-5.63, -0.04, 39.83], [-2.29, -3.23, 39.82], [-3.96, -1.64, 38.22], [-3.95, -5.63, 37.65], [-8.03, -1.63, 37.63], [-8.03, -5.62, 37.06], [-6.36, -4.03, 35.45], [-1.55, -15.2, 35.45], [-5.63, -0.04, 35.42], [-2.29, -3.23, 35.42], [-3.96, -1.64, 33.81], [-3.95, -5.63, 33.24], [-8.03, -1.63, 33.23], [-8.03, -5.62, 32.65], [-6.3, -3.89, 31.14], [-1.67, -15.24, 31.15], [-5.77, -15.88, 31.08], [-2.23, -3.29, 31.05], [-4.05, -1.65, 29.61], [-3.88, -5.67, 28.98], [-8.11, -1.59, 28.83], [-7.92, -5.19, 28.39], [-5.89, -4.16, 26.72], [-1.97, -15.08, 26.89], [-5.58, -8.05, 48.55], [-2.33, -11.17, 48.55], [-3.97, -9.62, 46.91], [-3.96, -13.6, 46.5], [-8.04, -9.6, 46.48], [-8.03, -13.6, 45.71], [-6.33, -11.93, 44.23], [-1.58, -7.29, 44.25], [-5.63, -7.96, 44.2], [-2.28, -11.25, 44.19], [-3.96, -9.61, 42.62], [-3.95, -13.61, 42.05], [-8.03, -9.61, 42.04], [-8.03, -13.6, 41.47], [-6.36, -12.0, 39.86], [-1.55, -7.22, 39.86], [-5.63, -8.02, 39.83], [-2.29, -11.2, 39.82], [-3.96, -9.61, 38.22], [-3.95, -13.61, 37.65], [-8.03, -9.61, 37.63], [-8.03, -13.6, 37.06], [-6.36, -12.0, 35.45], [-1.55, -7.22, 35.45], [-5.63, -8.02, 35.42], [-2.29, -11.2, 35.42], [-3.96, -9.61, 33.81], [-3.95, -13.61, 33.24], [-8.03, -9.61, 33.23], [-8.03, -13.6, 32.65], [-6.46, -11.87, 31.03], [-1.55, -7.3, 31.06], [-5.69, -7.89, 31.06], [-2.25, -11.26, 29.38], [-4.27, -9.22, 29.02], [-4.58, -13.65, 28.64], [-7.85, -8.96, 28.49], [-0.23, -13.64, 28.58], [-6.99, -12.16, 26.63], [-1.45, -6.5, 26.51]], "relaxed_positions_A": [[-2.04, -4.68, 7.45], [-4.08, -5.74, 7.97], [-4.08, -0.22, 7.93], [-2.04, -2.57, 8.36], [-4.07, -3.59, 9.13], [-4.08, -6.26, 10.32], [-2.04, -7.34, 11.07], [-2.04, -1.72, 11.26], [-4.07, -4.11, 11.43], [-2.04, -5.19, 12.15], [-2.04, -7.81, 13.48], [-2.04, -0.92, 14.26], [-4.07, -3.29, 14.4], [-2.04, -5.66, 14.54], [-4.07, -6.75, 15.32], [-2.04, -1.4, 16.64], [-4.07, -2.49, 17.42], [-2.04, -4.85, 17.56], [-4.07, -7.22, 17.71], [-4.07, -0.33, 18.48], [-4.07, -2.95, 19.79], [-2.05, -4.05, 20.58], [-4.09, -6.41, 20.74], [-4.08, -0.8, 20.88], [-2.07, -1.87, 21.65], [-2.1, -4.56, 22.89], [-4.12, -5.54, 23.74], [-6.15, -7.94, 24.18], [-2.07, -2.36, 23.99], [-4.09, -3.4, 24.6], [-0.0, -12.65, 7.45], [-2.04, -13.71, 7.97], [-2.04, -8.2, 7.93], [-0.0, -10.55, 8.36], [-2.04, -11.57, 9.13], [-2.04, -14.23, 10.32], [-0.0, -15.32, 11.07], [-0.0, -9.7, 11.26], [-2.04, -12.09, 11.43], [-8.15, -13.16, 12.15], [0.0, -15.79, 13.48], [-8.15, -8.9, 14.26], [-2.04, -11.27, 14.4], [0.0, -13.64, 14.54], [-2.04, -14.72, 15.32], [0.0, -9.38, 16.64], [-2.04, -10.46, 17.42], [-8.15, -12.83, 17.56], [-2.04, -15.2, 17.71], [-2.04, -8.31, 18.48], [-2.04, -10.93, 19.79], [-0.01, -12.01, 20.55], [-2.04, -14.39, 20.73], [-2.05, -8.77, 20.86], [-0.01, -9.84, 21.63], [-0.0, -12.52, 22.86], [-2.01, -13.54, 23.73], [-4.09, -15.85, 24.27], [-0.04, -10.37, 23.97], [-2.06, -11.39, 24.52], [-6.11, -4.68, 7.45], [-0.01, -5.74, 7.97], [-0.0, -0.22, 7.93], [-6.11, -2.57, 8.36], [-0.0, -3.59, 9.13], [-0.0, -6.26, 10.32], [-6.11, -7.34, 11.07], [-6.11, -1.72, 11.26], [-0.0, -4.11, 11.43], [-6.11, -5.19, 12.15], [-6.11, -7.81, 13.48], [-6.11, -0.92, 14.26], [-8.15, -3.29, 14.4], [-6.11, -5.66, 14.54], [-8.15, -6.75, 15.32], [-6.11, -1.4, 16.64], [-8.15, -2.49, 17.42], [-6.11, -4.85, 17.56], [0.0, -7.22, 17.71], [-8.15, -0.33, 18.48], [-0.01, -2.96, 19.81], [-6.11, -4.04, 20.56], [-8.15, -6.41, 20.74], [-0.0, -0.8, 20.9], [-6.09, -1.87, 21.63], [-6.11, -4.54, 22.89], [-8.16, -5.53, 23.7], [-2.11, -7.96, 23.89], [-6.15, -2.37, 24.0], [-0.07, -3.35, 24.41], [-4.08, -12.65, 7.45], [-6.12, -13.71, 7.97], [-6.11, -8.2, 7.93], [-4.08, -10.55, 8.36], [-6.11, -11.57, 9.13], [-6.11, -14.23, 10.32], [-4.08, -15.32, 11.07], [-4.08, -9.7, 11.26], [-6.11, -12.09, 11.43], [-4.07, -13.16, 12.15], [-4.07, -15.79, 13.48], [-4.07, -8.9, 14.26], [-6.11, -11.27, 14.4], [-4.07, -13.64, 14.54], [-6.11, -14.72, 15.32], [-4.07, -9.38, 16.64], [-6.11, -10.46, 17.42], [-4.07, -12.83, 17.56], [-6.11, -15.2, 17.71], [-6.11, -8.31, 18.48], [-6.12, -10.92, 19.8], [-4.07, -12.02, 20.56], [-6.11, -14.39, 20.7], [-6.12, -8.78, 20.9], [-4.08, -9.85, 21.63], [-4.05, -12.56, 22.87], [-6.11, -13.56, 23.62], [-8.1, -15.92, 23.92], [-4.06, -10.35, 23.97], [-6.07, -11.35, 24.42], [-5.56, -0.1, 48.66], [-2.3, -3.23, 48.66], [-3.94, -1.67, 47.02], [-3.94, -5.65, 46.61], [-8.01, -1.66, 46.59], [-8.0, -5.65, 45.82], [-6.31, -3.98, 44.34], [-1.56, -15.3, 44.36], [-5.61, -15.97, 44.31], [-2.26, -3.3, 44.3], [-3.94, -1.66, 42.73], [-3.93, -5.66, 42.16], [-8.01, -1.66, 42.15], [-8.0, -5.65, 41.58], [-6.33, -4.06, 39.97], [-1.53, -15.22, 39.97], [-5.6, -0.07, 39.94], [-2.27, -3.25, 39.93], [-3.94, -1.66, 38.33], [-3.93, -5.66, 37.76], [-8.01, -1.66, 37.74], [-8.0, -5.65, 37.17], [-6.33, -4.06, 35.56], [-1.53, -15.22, 35.57], [-5.6, -0.07, 35.53], [-2.27, -3.25, 35.53], [-3.94, -1.66, 33.92], [-3.93, -5.66, 33.35], [-8.01, -1.66, 33.34], [-8.0, -5.65, 32.76], [-6.32, -3.98, 31.27], [-1.59, -15.27, 31.28], [-5.66, -15.98, 31.02], [-2.26, -3.31, 31.13], [-3.97, -1.74, 29.59], [-3.87, -5.75, 29.01], [-8.11, -1.7, 28.84], [-7.95, -5.3, 28.47], [-5.95, -4.2, 26.83], [-1.95, -15.05, 26.95], [-5.56, -8.08, 48.66], [-2.3, -11.2, 48.66], [-3.94, -9.65, 47.02], [-3.94, -13.63, 46.61], [-8.01, -9.63, 46.59], [-8.0, -13.62, 45.82], [-6.31, -11.96, 44.34], [-1.56, -7.32, 44.36], [-5.61, -7.99, 44.31], [-2.26, -11.28, 44.3], [-3.94, -9.64, 42.73], [-3.93, -13.63, 42.16], [-8.01, -9.63, 42.15], [-8.0, -13.63, 41.58], [-6.33, -12.03, 39.97], [-1.53, -7.25, 39.97], [-5.6, -8.05, 39.94], [-2.27, -11.23, 39.93], [-3.94, -9.64, 38.33], [-3.93, -13.63, 37.76], [-8.01, -9.63, 37.74], [-8.0, -13.63, 37.17], [-6.33, -12.03, 35.56], [-1.53, -7.25, 35.57], [-5.6, -8.05, 35.53], [-2.27, -11.23, 35.53], [-3.94, -9.64, 33.92], [-3.93, -13.63, 33.35], [-8.01, -9.63, 33.34], [-8.0, -13.63, 32.76], [-6.39, -11.94, 31.2], [-1.48, -7.31, 31.15], [-5.63, -7.96, 31.17], [-2.08, -11.34, 29.63], [-4.17, -9.31, 29.21], [-4.53, -13.56, 28.65], [-7.75, -9.01, 28.47], [-0.23, -13.6, 28.65], [-7.01, -12.17, 26.64], [-1.43, -6.68, 26.53]], "largest_force_eV_per_A": 0.053}, "notes_on_the_results": {"warnings": ["BaTe₃'s bare levels, and so the dipole, are those of its partly filled plane, and may be far from a real surface's. So may the line-up, where the crystals hardly bond.", "The joined cell has rearranged, moving an atom of Te in BaTe₃ by 1.5 Å, and another search could end elsewhere."]}, "run_times": ["structure search with the learned potential PET-MAD and D3 (200 atoms): 237 s on 16 vCPUs (Intel Xeon).", "r²SCAN+rVV10 potentials and edges of a bulk crystal in our DFT code, 2 runs (5 to 8 atoms): 5 to 6 s each on 16 vCPUs (AMD EPYC).", "HSE06 band edges of a bulk crystal in our DFT code, 2 runs (5 to 8 atoms): 7 to 32 s each on 16 vCPUs (AMD EPYC, Intel Xeon).", "r²SCAN+rVV10 relaxation of a slab in our DFT code, 3 runs (80 to 200 atoms): 205 to 2,689 s each on 16 vCPUs (Intel Xeon).", "r²SCAN+rVV10 single point of a slab in our DFT code (200 atoms): 522 s on 60 vCPUs (Intel Xeon).", "r²SCAN+rVV10 single point of a slab in our DFT code, 2 runs (80 to 120 atoms): 137 to 163 s each on 16 vCPUs (AMD EPYC, Intel Xeon)."]}